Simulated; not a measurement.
{"formula": "EuP6N12H4", "space_group": "Fmm2", "property": "orbital make-up of the electronic states", "method": {"name": "r²SCAN, with Löwdin's projections of the states", "program": "our DFT code", "known_error": "In our tests on 61 crystals, our DFT code and VASP agreed within 0.05 eV on a centre and 1 point on a share nine times in ten, but another choice of orbitals often changes a share by 10 to 60% of itself, and typically moves a centre by 0.1 eV, or by 0.3 for an early metal's d and 0.7 for a metal's p."}, "notes": ["Our DFT code projects the states on free atoms' orbitals, made orthogonal by Löwdin's method, and our own script averages over energy, so counts and shares are approximate.", "A shell's centre is the mean energy of the middle 80% of its filled states, over all its element's atoms, and its marks are the means around their 10% and 90% points. Its count includes its share of the bonds, so a formally empty shell has one too.", "Energies are from the valence-band top, and states are counted down to −12 eV. A shell may have gaps between its marks, so its centre is a mean and needn't be a level. Weight in a distant band can pull a mark far out, and the centre too.", "The shares of the highest filled and the lowest empty state are means over any states that are degenerate with them. Those within 0.3 eV can differ, since a flatter band nearby can outweigh that state.", "The rest of the states lies in shells that aren't named, such as most elements' outer s, or in no orbital, as between the atoms. Most metals' empty p shells aren't projected on, so their neighbours' counts and shares take in part of that weight.", "The d shell of Eu is wide enough to take in part of the neighbours' states, so its weight in the filled states can be too high.", "These states are calculated without spin–orbit coupling, which would split Eu 4f.", "The remaining notes are on the crystal's structure and ground state.", "r²SCAN can make the volume of a compound of divalent Eu 5% too small.", "r²SCAN puts europium's filled 4f states too high, so the real gap may be much wider than r²SCAN's.", "r²SCAN can choose the wrong magnetic order, or give one to a crystal that really has none."], "caution": "Some of these results are doubtful; see the notes after them.", "values": {"filled_shells": {"Eu 5d": {"electrons_per_atom": 0.8, "centre_eV": -6.03, "lower_mark_eV": -8.5, "upper_mark_eV": -4.6}, "Eu 4f": {"electrons_per_atom": 7.0, "centre_eV": -0.05, "lower_mark_eV": -0.1, "upper_mark_eV": 0.0}, "P 3p": {"electrons_per_atom": 1.2, "centre_eV": -10.16, "lower_mark_eV": -11.6, "upper_mark_eV": -6.1}, "N 2p": {"electrons_per_atom": 3.8, "centre_eV": -6.93, "lower_mark_eV": -11.1, "upper_mark_eV": -4.6}, "H 1s": {"electrons_per_atom": 0.2, "centre_eV": -10.12, "lower_mark_eV": -11.2, "upper_mark_eV": -7.6}}, "shares_within_0.3_eV_of_the_valence_band_top_percent": {"Eu 4f": 99}, "shares_within_0.3_eV_of_the_conduction_band_bottom_percent": {"P 3p": 48, "N 2p": 7, "H 1s": 4, "Eu 5d": 2, "Eu 4f": 1, "the rest": 38}, "shares_of_the_highest_filled_state_percent": {"Eu 4f": 99}, "shares_of_the_lowest_empty_state_percent": {"P 3p": 54, "N 2p": 6, "Eu 5d": 1, "H 1s": 1, "Eu 4f": 1, "the rest": 37}, "other_spins_edge_below_the_valence_band_top_eV": 4.15, "other_spins_edge_above_the_conduction_band_bottom_eV": 0.04, "top_and_bottom_have_opposite_spins": true}, "structure": {"cell": {"a": 8.69, "b": 22.871, "c": 4.94}, "sites": [["Eu", "4a", 0, 0, 0.0049], ["P", "8c", 0, 0.2143, 0.4459], ["P", "16e", 0.1634, 0.0973, 0.4945], ["N", "8c", 0, 0.0715, 0.5856], ["N", "8c", 0, 0.2283, 0.1267], ["N", "16e", 0.1483, 0.1711, 0.5212], ["N", "16e", 0.1985, 0.0774, 0.1877], ["H", "16e", 0.247, 0.1911, 0.0089]], "relaxed_in": "r²SCAN", "starting_structure": "a guess, made by putting other elements into another crystal's structure, and relaxing or resizing it with learned potentials"}, "ground_state": {"method": "r²SCAN", "program": "our DFT code", "energy_above_hull_meV_per_atom": 0, "magnetic_order": "ferromagnetic", "kind_of_order_is_decided_in_this_method": false}, "notes_on_the_results": {"notes": ["What a shell has below the lowest energy that is counted, as in the 2s bands of N, O and F, is left out, so its count can be short. That limit may run through a band here, so the marks and centres of P 3p, N 2p and H 1s may depend on it.", "The remaining notes are on the crystal's structure and ground state.", "The magnetic order is undecided, since the lowest states are too close to rank with confidence."]}, "run_times": {"this_property": ["Our DFT code, r²SCAN single point with density of states (23 atoms, 7×7×7 k-mesh, 13×13×13 k-mesh for the density of states, spin-polarised): 4.2 min on 16 vCPUs (Intel Xeon)."]}}